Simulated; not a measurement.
{"formula": "La3Ni2As2N3", "space_group": "I4/mmm", "property": "orbital make-up of the electronic states", "method": {"name": "r²SCAN, with Löwdin's projections of the states", "program": "our DFT code", "known_error": "In our tests on 61 crystals, our DFT code and VASP agreed within 0.05 eV on a centre and 1 point on a share nine times in ten, but another choice of orbitals often changes a share by 10 to 60% of itself, and typically moves a centre by 0.1 eV, or by 0.3 for an early metal's d and 0.7 for a metal's p."}, "notes": ["Our DFT code projects the states on free atoms' orbitals, made orthogonal by Löwdin's method, and our own script averages over energy, so counts and shares are approximate.", "A shell's centre is the mean energy of the middle 80% of its filled states, over all its element's atoms, and its marks are the means around their 10% and 90% points. Its count includes its share of the bonds, so a formally empty shell has one too.", "What a shell has below the lowest energy that is counted, as in the 2s bands of N, O and F, is left out, so its count can be short.", "Energies are from the Fermi level, and states are counted down to −12 eV, or −17 for As 4s. A shell may have gaps between its marks, so its centre is a mean and needn't be a level. Weight in a distant band can pull a mark far out, and the centre too.", "Densities of states are of both spins, and are converged to about 5%, except beside narrow peaks and in dips. Those at the Fermi level are averaged over about 0.1 eV, so beside a steep edge they take in its tail.", "The rest of the states lies in shells that aren't named, such as most elements' outer s, or in no orbital, as between the atoms. Most metals' empty p shells aren't projected on, so their neighbours' counts and shares take in part of that weight.", "The d shell of La is wide enough to take in part of the neighbours' states, so its weight in the filled states and at the Fermi level can be too high.", "The f shell of La is empty in the free atom, so its count is mixed in from other states, and its weight in the filled states and at the Fermi level depends much on the projection."], "values": {"filled_shells": {"La 5d": {"electrons_per_atom": 1.6, "centre_eV": -2.9, "lower_mark_eV": -5.9, "upper_mark_eV": -0.6}, "La 4f": {"electrons_per_atom": 0.2, "centre_eV": -2.3, "lower_mark_eV": -5.0, "upper_mark_eV": -0.4}, "Ni 3d": {"electrons_per_atom": 8.9, "centre_eV": -2.24, "lower_mark_eV": -4.1, "upper_mark_eV": -0.8}, "As 4s": {"electrons_per_atom": 1.4, "centre_eV": -11.9, "lower_mark_eV": -15.1, "upper_mark_eV": -7.6}, "As 4p": {"electrons_per_atom": 3.2, "centre_eV": -4.9, "lower_mark_eV": -6.9, "upper_mark_eV": -1.8}, "N 2p": {"electrons_per_atom": 3.9, "centre_eV": -3.16, "lower_mark_eV": -5.5, "upper_mark_eV": -1.7}}, "states_at_the_fermi_level_per_eV_per_atom": 0.36, "mean_states_per_eV_per_atom_in_ranges_from_the_fermi_level": {"−1.5 to 0 eV": 0.43, "−0.3 to 0 eV": 0.4, "0 to 0.3 eV": 0.22, "0 to 1.5 eV": 0.26}, "shares_at_the_fermi_level_percent": {"Ni 3d": 37, "La 5d": 31, "As 4p": 14, "N 2p": 6, "La 4f": 6, "As 4s": 2, "the rest": 4}, "states_at_the_fermi_level_per_eV_per_atom_of_its_element": {"La 5d": 0.36, "La 4f": 0.067, "Ni 3d": 0.67, "As 4s": 0.032, "As 4p": 0.26, "N 2p": 0.072}}, "structure": {"cell": {"a": 3.858, "c": 22.185}, "sites": [["La", "2a", 0, 0, 0], ["La", "4e", 0, 0, 0.3822], ["Ni", "4d", 0, 0.5, 0.25], ["As", "4e", 0, 0, 0.1936], ["N", "2b", 0, 0, 0.5], ["N", "4e", 0, 0, 0.1086]], "relaxed_in": "r²SCAN", "starting_structure": "a guess, made by putting other elements into another crystal's structure, and relaxing or resizing it with learned potentials"}, "ground_state": {"method": "r²SCAN", "program": "our DFT code", "energy_above_hull_meV_per_atom": 0, "magnetic_order": "none"}, "notes_on_the_results": {"notes": ["Within 1.5 eV of the Fermi level the density of states, per eV and atom and averaged over about 0.1 eV, is highest (0.66) at −1.20 eV. Within 1.5 eV of the Fermi level it is lowest (0.15) at +0.55 eV."]}, "run_times": {"this_property": ["Our DFT code, r²SCAN single point with density of states (10 atoms, 9×9×9 k-mesh, 17×17×17 k-mesh for the density of states): 32 s on 16 vCPUs (AMD EPYC)."]}}